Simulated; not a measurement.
{"film": "amorphous In–Zn oxide (In:Zn = 1:2)", "defect": "an added N₂ molecule", "series": "N₂ molecules in amorphous In–Zn oxide (In:Zn = 1:2), from site to site", "method": "Plane-wave PAW DFT in our DFT code, at the one k-point (¼, ¼, ¼) and at the film's own fixed lattice. r²SCAN found the structures, with the middle of a smooth cutoff at 330 eV in the searches and then at 540 eV. HSE06, DD-PBE0 and HISS are single points at those structures, at 510 eV. DD-PBE0 has 1/ε∞ = 0.249 of exact exchange, by the film's calculated ε∞, and HISS is a double range-separated hybrid. An even number of electrons was relaxed without spin, and then tested for a lower magnetic state in r²SCAN, but not in the hybrids. \"HSE06, relaxed\" is no single point, but has each structure converged again in HSE06. At each charge DFT relaxed starting structures about the site. Where a first round of those gave a form of the wanted sort, with an even number of electrons, a learned potential proposed more. The lowest form of that sort was taken, which needn't be the lowest in the cell. Where hops were searched, it then settled, step by step, into any lower minimum that it reaches with its charge kept, either over less than 0.2 eV or, if that minimum is no hop away, by a way no higher than its lowest hop. The film wasn't annealed about it. Only whole, neutral N₂ was searched. The first starts lay within about 3.5 Å of the chosen O, and were followed wherever they relaxed to. No dispersion correction was added, which would lower a molecule's energy in the film. Its turning and rattling are treated as harmonic vibrations, which is crude in a wide void. A formation energy counts from the free molecule at rest. The edges are from a 2×2×2 mesh through Γ. Electrons that spread over more than a quarter of the atoms are the band's, and give no value. Atoms' charges and spins, lengths and harmonic wavenumbers are r²SCAN's, the last with all but the defect's own atoms held. A free energy adds the ideal gases, those atoms' modes and an O₂'s spin states, less the chosen O's three modes for each O of the film that those atoms include or replace, and no other change in the film's vibrations or edges. To see whether the glass itself had relaxed, each of r²SCAN's forms was undone and relaxed, which can miss a gain. A form one hop away wasn't, and may include one. It's the end of a hop that was recorded, and others may end lower. In, Ga and Zn count as bonded to O, F or N within 2.65, 2.35 and 2.5 Å, and to Cl within 0.35 more. Two anions are bonded within 2.1 Å, or 2.3 with Cl. A metal's count of O leaves out an added O₂. Its bond to O is broken or made if it passes that length by 0.15 Å on both sides. Coordinates are in Å from the middle of the defect's anions, or from the O that has most of a lone hole, as are a form's distances to the chosen site and to other forms. The film's change leaves out any atom that is added or taken out, with its bonds.", "film's_making": "The film is modelled by 7 cubic, periodic and stoichiometric cells of 156 atoms, with no surface and no hydrogen of their own. A learned potential cooled each from a melt, at 10 K/ps from 1,900 to 700 K, at no pressure. 1 more of this film's cells was dropped for beginning to crystallise. r²SCAN relaxed the cells to zero pressure, though a cube keeps a shear stress of about 1 GPa, and aged them: it put a vacancy (neutral, and +2) or a proton at each O, or a hydride beside each metal atom, relaxed, undid that and relaxed again, and kept any form that was over 0.04 eV lower with no O–O or metal–metal bond. A wider search can still find lower ones. A sputtered or ALD film isn't made so, and its structure may differ.", "known_errors": "At 30 sites of ten such defects in three compositions, r²SCAN's search was repeated with up to twice the starts and other random shakes. Of their 55 forms, 51 kept their energy within 0.05 eV. The other four differed by 0.3 to 0.5 eV (20 to 35% of r²SCAN's mean gap), two each way, so a search can miss a lower form. In cells four times as large, relaxed again in r²SCAN at the lower cutoff and with no new search, 55 formation energies moved by 0.13 eV, and 39 levels by 0.12 (root mean squares; both about 9% of that gap). Those of charged added O, of two holes and of two trapped electrons moved by up to 0.5. At the same structures, 16 r²SCAN levels differed in VASP by 0.04 eV, and 47 formation energies by 0.08 (root mean squares; 3 and 6% of that gap).", "lab_check": "No energy or level of this defect in an amorphous film was compared with a measurement, so those and their trends with composition are unchecked.", "cell": {"atoms": "In24 Zn48 O84", "side_Å": 12.46, "film's_density_g/cm³": 6.17}, "site": "cell 1, site 149, an O that was chosen beside its cell's widest void, though its defect then led to a lower form of the cell", "cell's_gap_eV": {"r²SCAN": 1.07, "HSE06": 2.16, "DD-PBE0": 2.84, "HISS": 3.05, "HSE06, relaxed": 2.21}, "charges": [{"charge": "0", "starting_structures": "26", "it_is": "an N₂ molecule", "bonds": ["N–N at 1.098 Å"], "its_anions": [{"atom": "N", "its_metals_(and_how_many_O_each_has)": "none", "Bader_charge_e": 0.0}, {"atom": "N", "its_metals_(and_how_many_O_each_has)": "In at 2.45 Å (5 O)", "Bader_charge_e": -0.13}], "from_the_chosen_site_Å": 2.03, "film's_change": {"furthest_move": "O by 0.84 Å", "move_over_0.5_Å": "2 O and 1 Zn", "bonds_broken": "3 In–O", "bonds_made": "1 In–O"}, "atoms_within_3.5_Å_xyz": "N -0.39 -0.35 0.15; N 0.39 0.35 -0.15; O 2.11 -0.72 -1.56; O -0.47 -0.32 2.72; Zn -0.86 -1.80 -1.99; O 0.20 -2.75 -0.66; In 1.28 0.79 2.48; O -0.83 2.61 -0.99; O -2.53 -0.41 -1.42; In 1.34 2.55 -0.70; O 2.70 -0.37 1.40; In -2.65 1.55 -0.52; O -2.40 1.59 1.52; O 1.56 2.54 1.40; O -0.49 -0.40 -3.28; Zn 1.36 0.08 -3.06; In -0.65 -2.38 2.33; O -2.56 -1.82 1.43", "its_own_atoms'_wavenumbers_cm⁻¹": [2338, 313, 246, 222, 199, 192], "formation_energy_eV": {"r²SCAN": 1.26, "HSE06": 1.61, "DD-PBE0": 1.59, "HISS": 1.3, "HSE06, relaxed": 1.6}, "to_add_for_a_free_energy_eV": {"against": "1 bar of N₂"}}], "notes": ["Adding this defect and undoing it lowered the cell by 0.10 eV in r²SCAN, so the search began again from the lower cell, in which the chosen O may have moved, and all values are counted from that."], "note_on_the_runs": "A run of rough relaxations has up to four, with the time of all and the steps of the longest.", "run_times": ["rough r²SCAN relaxations of a search, in our DFT code, 17 runs (156 to 158 atoms): 54 to 4,339 s each on 4 vCPUs (AMD EPYC, Intel Xeon).", "relaxations with a learned potential, and not DFT, 2 runs (158 atoms): 4 to 5 s each on one shared H100.", "r²SCAN relaxation and single point, in our DFT code, 2 runs (156 to 158 atoms): 173 to 184 s each on 8 vCPUs (AMD EPYC).", "single points in HSE06, DD-PBE0, HISS, with the search for lower states, in our DFT code, 2 runs (156 to 158 atoms): 39 to 43 s each on one H100.", "HSE06 relaxation and single point, in our DFT code, 2 runs (156 to 158 atoms): 20 to 23 s each on one H100.", "r²SCAN force constants by finite differences, in our DFT code, 2 runs (156 to 158 atoms): 186 to 758 s each on 8 vCPUs (AMD EPYC, Intel Xeon).", "the molecule N₂ in each method, with its modes, in our DFT code (2 atoms): 270 s on 8 vCPUs (AMD EPYC).", "rough r²SCAN relaxations of a search, in our DFT code (156 atoms): 11 s on one H200.", "single points in r²SCAN, HSE06, DD-PBE0, HISS, with the search for lower states, in our DFT code (156 atoms): 105 s on one H100.", "single points in HSE06, with the search for lower states, in our DFT code (156 atoms): 34 s on one H100.", "r²SCAN relaxation and single point, in our DFT code (156 atoms): 20 s on one H200."]}